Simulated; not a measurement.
{"material": "Fm-3m MnSe(100) on I4/mmm Na₃PaF₈(001)", "family": "junctions of semiconductors and insulators", "design": {"substrate": "Na3PaF8", "film": "MnSe", "fit": 1}, "method": "One abrupt interface between two stoichiometric slabs in vacuum, at 0 K, with the film strained to the substrate. Indices are on the axes of each space group's standard setting. Each crystal was relaxed beforehand in r²SCAN+rVV10 in VASP. The learned potential PET-MAD ranked its faces and endings, and with D3 chose the arrangement, and but for magnetic metals and some other magnets set the film's thinning and inner displacements and each slab's far face, which DFT holds as they are. r²SCAN+rVV10 in our DFT code (PAW, 480 eV, dipole correction) relaxed up to 6 Å on each side of the interface, and the same atoms of each slab alone, for up to three pairs of endings. The values are those of the pair with the highest work of separation less the cost of its two cuts, which is the potential's less what the bare slabs gain in DFT. Band edges are those of the unstrained bulk crystals in HSE06, plus any spin–orbit shift from r²SCAN in VASP, lined up by the atoms' potentials in each slab's middle, and followed to the interface along any field there.", "check_against_measurements": {"summary": "The valence offsets were compared with published measurements on 103 pairs, whatever face was measured, and the conduction offsets on 40, many of them derived from measured gaps. They were 0.91 and 0.93 eV off (root mean square). Half of the valence offsets were within 0.38 eV, but 19 missed by over 1 eV, and the worst by 3.9 eV. Sorted afterwards, those with a face that is said to be made neutral by a partly filled plane, or with a warning of a field, did no better than predicting no change, and those with a gap of over 6 eV were about 1.2 eV off. The work and the dipole are unchecked. About a fifth of the library was added after this comparison: most of its magnets, ordered alloys and semimetals, every crystal of over 24 atoms, and those with Pr, Nd or a noble gas.", "properties": {"valence offset": {"bar": "missed, with a mean error in a change of 0.92 eV, against a bar of 0.35 and 1.76 for predicting no change", "least_change_taken_as_resolved": "0.95 eV"}, "conduction offset": {"bar": "missed, with a mean error in a change of 0.70 eV, against a bar of 0.35 and 1.42 for predicting no change", "least_change_taken_as_resolved": "0.95 eV"}}}, "known_limit": "Our DFT code often warns that a k-mesh, which is shifted off Γ, lacks the crystal's symmetry. For 107 bulk crystals with that warning, the HSE06 gaps were within 0.1 eV of VASP's. Its effect on the slabs is untested.", "warnings": ["HSE06 can miss a magnet's gap by over 1 eV. It makes those of iron(III)'s and chromium(III)'s oxides too wide, and those of manganese(II)'s compounds too narrow.", "Nothing tests how far the two crystals would react in time, or whether this interface could be grown. Other faces, endings or oxygen contents can give very different values."], "caution": "Some of these results are doubtful; see the notes after them.", "substrate": {"formula": "Na3PaF8", "space_group": "I4/mmm", "lattice_lengths_A": [5.366, 5.366, 10.707], "face": "(001)", "cells_in_the_ending": 1, "outer_planes_before_relaxing": "Na, F₄ at 1.4 Å, NaPa at 2.7 Å (the cut goes through a plane of Na₂, and leaves it partly filled, with Na)", "on_the_relaxed_bare_face": "each element's outermost atom lies at a depth of 0.0 Å for Na, 1.0 Å for F and 2.3 Å for Pa", "hse06_gap_eV": 6.31, "r2scan_rvv10_gap_without_spin_orbit_coupling_eV": 4.95, "spin_orbit_coupling_included": true, "bare_ionisation_energy_eV": 7.4, "bare_electron_affinity_eV": 1.1}, "film": {"formula": "MnSe", "space_group": "Fm-3m", "lattice_lengths_A": [5.398, 5.398, 5.398], "face": "(100)", "cells_in_the_ending": 1, "outer_planes_before_relaxing": "Mn₂Se₂, Mn₂Se₂ at 2.7 Å", "on_the_relaxed_bare_face": "each element's outermost atom lies at a depth of 0.0 Å for Se and 0.3 Å for Mn", "space_group_note": "The group is that without the spins. The cell was relaxed in a magnetic order of lower symmetry.", "note": "The lattice lengths are the unstrained crystal's, and the bare levels the strained film's.", "hse06_gap_eV": 2.2, "r2scan_rvv10_gap_without_spin_orbit_coupling_eV": 1.45, "spin_orbit_coupling_included": true, "bare_ionisation_energy_eV": 4.96, "bare_electron_affinity_eV": 2.77}, "fit": "2 cells of MnSe(100) on 2 of Na₃PaF₈(001), with [011] along [110], in 57.6 Å² and 168 atoms; the film is strained by −0.5% and −0.7% in the plane and +0.5% along its normal", "values": {"valence_offset_eV": 5.05, "conduction_offset_eV": 0.94, "work_of_separation_J_per_m2": 0.32, "shortest_distance_across_A": 2.09, "interface_dipole_eV": 2.61, "alignment": "staggered (type II), with the lower conduction edge in Na₃PaF₈ and the higher valence edge in MnSe"}, "standard_errors": {}, "definitions": {"valence_offset_eV": "The film's valence edge less the substrate's.", "conduction_offset_eV": "The film's conduction edge less the substrate's.", "work_of_separation_J_per_m2": "The energy to part the interface into two relaxed slabs, with the film still strained.", "shortest_distance_across_A": "The shortest distance between an atom of the substrate and one of the film.", "interface_dipole_eV": "How far joining raises the film's levels against the substrate's, from where a common vacuum level puts them."}, "search": ["the learned potential PET-MAD, with D3's dispersion, relaxed 32 placings, and has a work of separation of 0.58 J/m² for this one", "Na₃PaF₈ ends, before relaxing and in one cell of its face, in Na, F₄ at 1.4 Å, NaPa at 2.7 Å (the cut goes through a plane of Na₂, and leaves it partly filled, with Na)", "MnSe ends, before relaxing and in one cell of its face, in Mn₂Se₂, Mn₂Se₂ at 2.7 Å", "the potential has no spin, and was given Mg in place of Mn"], "other_endings": [], "bonding": "shortest distance across 2.09 Å (Mn–F, the film's atom first); contacts within 1.17 times their covalent radii and 0.7 Å of both atoms' shortest: Mn–F 1.7 per nm² at 2.09 Å, Se–Na 6.9 per nm² at 2.85–3.17 Å, Mn–Na 5.2 per nm² at 3.14–3.32 Å", "magnetism": ["bulk MnSe is antiferromagnetic, with 4.4 µB on Mn, which came lowest from 3 collinear starts in VASP's r²SCAN before it was relaxed, by 59 meV for each magnetic atom; longer and non-collinear orders weren't tried, and the real crystal's may differ", "in our DFT code's spheres, which differ from VASP's, its magnetic atoms nearest the interface have 4.0 to 4.4 µB on Mn, against 4.3 µB on Mn at the bare face; inside the slab they have 4.3 to 4.4 µB on Mn", "MnSe's cells are counted as magnetic ones, and its slab's moments needn't cancel", "MnSe's spin–orbit shifts are for one arbitrary direction of its spins", "with spins started as in the bulk, the joined cell has 0.0 µB, and its parts 0.0"], "moments_of_the_structures_atoms_bohr_magnetons": [0.0, 0.0, 0.0, 0.0, 0.0, -0.0, -0.0, -0.0, -0.0, -0.0, -0.0, 0.0, 0.0, 0.0, 0.0, -0.0, -0.0, 0.0, -0.0, -0.0, 0.0, 0.0, 0.0, 0.0, 0.0, -0.0, -0.0, -0.0, -0.0, 0.0, 0.0, -0.0, -0.0, -0.0, 0.0, 0.0, 0.0, 0.0, -0.0, -0.0, 0.0, -0.0, 0.01, -0.0, 0.04, -0.0, -0.0, -0.0, -0.0, 0.0, 0.0, 0.0, 0.0, -0.0, -0.0, -0.0, -0.0, -0.0, -0.0, 0.0, 0.0, 0.0, -0.0, -0.0, -0.0, 0.0, -0.0, 0.0, 0.0, 0.0, 0.0, 0.0, 0.0, -0.0, -0.0, -0.0, 0.0, 0.0, 0.0, 0.0, 0.0, 0.0, 0.0, 0.0, 0.0, 0.0, 0.0, 0.0, -0.0, 0.0, -0.0, 0.0, -0.0, 0.0, 0.0, 0.0, 4.36, 0.02, -4.36, -0.02, 4.36, -0.01, -4.36, 0.01, 4.34, 0.0, -4.34, -0.0, 4.34, -0.0, -4.34, 0.0, 4.34, 0.0, -4.34, -0.0, 4.34, 0.0, -4.34, -0.0, 4.34, -0.0, -4.31, -0.0, 4.33, 0.01, -4.34, -0.01, 4.23, -0.02, -4.25, 0.01, 4.36, 0.02, -4.36, -0.02, 4.36, -0.01, -4.36, 0.01, 4.34, 0.0, -4.34, -0.0, 4.34, -0.0, -4.34, 0.0, 4.34, 0.0, -4.34, 0.0, 4.34, 0.0, -4.34, 0.0, 4.31, -0.0, -4.35, -0.0, 4.34, -0.01, -4.34, -0.01, 4.04, -0.01, -4.36, 0.01], "structure": {"cell_A": [[5.366, 5.366, 0.0], [-5.366, 5.366, 0.0], [0.0, 0.0, 60.48]], "symbols": "Na F F F F Na Pa F F F F Na Na F F F F Na Pa F F F F Na Na F F F F Na Pa F F F F Na Na F F F F Na Pa F F F F Na Na F F F F Na Pa F F F F Na Na F F F F Na Pa F F F F Na Na F F F F Na Pa F F F F Na Na F F F F Na Pa F F F F Na Mn Se Mn Se Mn Se Mn Se Mn Se Mn Se Mn Se Mn Se Mn Se Mn Se Mn Se Mn Se Mn Se Mn Se Mn Se Mn Se Mn Se Mn Se Mn Se Mn Se Mn Se Mn Se Mn Se Mn Se Mn Se Mn Se Mn Se Mn Se Mn Se Mn Se Mn Se Mn Se Mn Se Mn Se Mn Se Mn Se", "substrate_atoms": 96, "positions_from_the_learned_potential_A": [[-0.01, 2.68, 7.64], [4.08, 4.09, 8.65], [1.28, 4.08, 8.65], [1.28, 1.29, 8.65], [-1.28, 6.65, 8.65], [-2.68, 8.05, 9.97], [-0.0, 0.0, 9.93], [-4.08, 6.64, 11.23], [-1.27, 6.66, 11.23], [4.08, 4.09, 11.23], [1.27, 4.08, 11.22], [-2.68, 5.36, 12.65], [0.0, 2.68, 12.66], [1.41, 1.41, 14.08], [-1.41, 6.78, 14.08], [3.96, 3.96, 14.08], [1.41, 3.96, 14.08], [0.0, 0.0, 15.35], [2.68, 2.68, 15.35], [3.96, 3.96, 16.62], [1.41, 3.96, 16.62], [1.41, 1.41, 16.62], [-1.41, 6.78, 16.62], [0.0, 2.68, 18.03], [-2.68, 5.37, 18.03], [4.09, 4.09, 19.43], [1.27, 4.09, 19.43], [1.27, 1.27, 19.43], [-1.27, 6.64, 19.43], [2.68, 2.68, 20.7], [0.0, 0.0, 20.7], [1.27, 1.27, 21.98], [-1.27, 6.64, 21.98], [4.09, 4.09, 21.98], [1.27, 4.09, 21.98], [-2.67, 5.4, 23.38], [-0.02, 2.67, 23.29], [1.43, 1.78, 24.78], [-1.43, 6.66, 24.9], [-1.39, 9.2, 24.6], [1.54, 4.28, 25.41], [0.12, 0.35, 26.07], [-2.49, 8.13, 26.18], [4.21, 4.24, 27.09], [1.92, 3.66, 28.31], [-3.64, 6.62, 27.28], [-1.06, 7.05, 27.47], [3.18, 5.48, 28.49], [-0.01, 8.05, 7.64], [-1.28, 4.09, 8.65], [1.28, 9.45, 8.65], [1.28, 6.65, 8.65], [-1.28, 1.29, 8.65], [-2.68, 2.68, 9.97], [-0.0, 5.37, 9.93], [1.29, 6.64, 11.23], [-1.27, 1.29, 11.23], [-1.28, 4.09, 11.23], [1.27, 9.44, 11.22], [2.68, 5.36, 12.65], [0.0, 8.05, 12.66], [1.41, 6.78, 14.08], [-1.41, 1.41, 14.08], [-1.41, 3.96, 14.08], [-3.96, 3.96, 14.08], [0.0, 5.37, 15.35], [-2.68, 2.68, 15.35], [-1.41, 3.96, 16.62], [-3.96, 3.96, 16.62], [1.41, 6.78, 16.62], [-1.41, 1.41, 16.62], [0.0, 8.05, 18.03], [2.68, 5.37, 18.03], [-1.27, 4.09, 19.43], [-4.09, 4.09, 19.43], [1.27, 6.64, 19.43], [-1.27, 1.27, 19.43], [-2.68, 2.68, 20.7], [0.0, 5.37, 20.7], [1.27, 6.64, 21.98], [-1.27, 1.27, 21.98], [-1.27, 4.09, 21.98], [-4.09, 4.09, 21.98], [2.69, 5.4, 23.38], [-0.02, 8.03, 23.28], [1.42, 7.14, 24.79], [3.93, 6.67, 24.89], [-1.41, 3.84, 24.61], [-3.84, 4.28, 25.44], [0.12, 5.7, 26.09], [-2.5, 2.75, 26.19], [-1.17, 4.24, 27.1], [-3.46, 3.65, 28.32], [1.75, 6.6, 27.29], [-1.05, 1.68, 27.46], [-2.23, 5.49, 28.47], [-0.88, 0.99, 52.62], [-0.88, 9.04, 52.84], [-3.57, 3.67, 52.62], [1.8, 6.36, 52.84], [-0.88, 9.04, 50.09], [-3.56, 3.67, 49.97], [1.81, 6.36, 50.09], [-0.88, 0.99, 49.97], [-3.56, 3.67, 47.26], [1.8, 6.36, 47.26], [-0.88, 0.99, 47.26], [-0.88, 9.04, 47.26], [1.8, 6.35, 44.55], [-0.88, 0.99, 44.55], [-0.88, 9.04, 44.55], [-3.56, 3.67, 44.55], [-0.88, 0.98, 41.83], [-0.88, 9.03, 41.83], [-3.56, 3.67, 41.83], [1.81, 6.35, 41.83], [-0.87, 9.03, 39.12], [-3.55, 3.66, 39.12], [1.81, 6.35, 39.12], [-0.87, 0.98, 39.12], [-3.55, 3.66, 36.41], [1.81, 6.34, 36.41], [-0.87, 0.98, 36.41], [-0.87, 9.03, 36.41], [1.83, 6.34, 33.59], [-0.86, 0.99, 33.73], [-0.87, 9.05, 33.52], [-3.55, 3.65, 33.69], [-0.81, 1.06, 31.18], [-0.92, 9.06, 30.76], [-0.81, 6.41, 31.17], [1.83, 6.28, 30.85], [1.8, 3.67, 52.62], [-3.57, 6.35, 52.84], [-0.88, 6.36, 52.62], [-0.88, 3.67, 52.84], [-3.56, 6.36, 50.09], [-0.88, 6.35, 49.97], [-0.88, 3.67, 50.09], [1.8, 3.67, 49.97], [-0.88, 6.36, 47.26], [-0.88, 3.67, 47.26], [1.8, 3.67, 47.26], [-3.56, 6.36, 47.26], [-0.88, 3.67, 44.55], [1.8, 3.67, 44.55], [-3.56, 6.35, 44.55], [-0.88, 6.35, 44.55], [1.81, 3.67, 41.83], [-3.56, 6.35, 41.83], [-0.88, 6.35, 41.83], [-0.88, 3.67, 41.83], [-3.55, 6.35, 39.12], [-0.87, 6.35, 39.12], [-0.87, 3.66, 39.12], [1.81, 3.66, 39.12], [-0.87, 6.34, 36.41], [-0.87, 3.66, 36.41], [1.81, 3.66, 36.41], [-3.55, 6.34, 36.41], [-0.87, 3.68, 33.52], [1.81, 3.65, 33.69], [-3.54, 6.34, 33.59], [-0.86, 6.36, 33.72], [1.68, 3.5, 30.22], [-3.55, 6.29, 30.84], [1.68, 8.85, 30.23], [-0.92, 3.71, 30.75]], "relaxed_positions_A": [[-0.01, 2.68, 7.64], [4.08, 4.09, 8.65], [1.28, 4.08, 8.65], [1.28, 1.29, 8.65], [-1.28, 6.65, 8.65], [-2.68, 8.05, 9.97], [-0.0, 0.0, 9.93], [-4.08, 6.64, 11.23], [-1.27, 6.66, 11.23], [4.08, 4.09, 11.23], [1.27, 4.08, 11.22], [-2.68, 5.36, 12.65], [0.0, 2.68, 12.66], [1.41, 1.41, 14.08], [-1.41, 6.78, 14.08], [3.96, 3.96, 14.08], [1.41, 3.96, 14.08], [0.0, 0.0, 15.35], [2.68, 2.68, 15.35], [3.96, 3.96, 16.62], [1.41, 3.96, 16.62], [1.41, 1.41, 16.62], [-1.41, 6.78, 16.62], [0.0, 2.68, 18.03], [-2.68, 5.37, 18.03], [4.09, 4.09, 19.43], [1.27, 4.09, 19.43], [1.27, 1.27, 19.43], [-1.27, 6.64, 19.43], [2.68, 2.68, 20.7], [0.0, 0.0, 20.7], [1.27, 1.27, 21.98], [-1.27, 6.64, 21.98], [4.09, 4.09, 21.98], [1.27, 4.09, 21.98], [-2.67, 5.41, 23.46], [-0.02, 2.66, 23.34], [1.48, 1.78, 24.79], [-1.4, 6.72, 24.91], [-1.41, 9.23, 24.66], [1.56, 4.25, 25.41], [0.13, 0.27, 26.06], [-2.49, 8.11, 26.22], [4.22, 4.19, 27.12], [1.98, 3.61, 28.31], [-3.62, 6.59, 27.25], [-1.1, 7.01, 27.48], [3.19, 5.48, 28.48], [-0.01, 8.05, 7.64], [-1.28, 4.09, 8.65], [1.28, 9.45, 8.65], [1.28, 6.65, 8.65], [-1.28, 1.29, 8.65], [-2.68, 2.68, 9.97], [-0.0, 5.37, 9.93], [1.29, 6.64, 11.23], [-1.27, 1.29, 11.23], [-1.28, 4.09, 11.23], [1.27, 9.44, 11.22], [2.68, 5.36, 12.65], [0.0, 8.05, 12.66], [1.41, 6.78, 14.08], [-1.41, 1.41, 14.08], [-1.41, 3.96, 14.08], [-3.96, 3.96, 14.08], [0.0, 5.37, 15.35], [-2.68, 2.68, 15.35], [-1.41, 3.96, 16.62], [-3.96, 3.96, 16.62], [1.41, 6.78, 16.62], [-1.41, 1.41, 16.62], [0.0, 8.05, 18.03], [2.68, 5.37, 18.03], [-1.27, 4.09, 19.43], [-4.09, 4.09, 19.43], [1.27, 6.64, 19.43], [-1.27, 1.27, 19.43], [-2.68, 2.68, 20.7], [0.0, 5.37, 20.7], [1.27, 6.64, 21.98], [-1.27, 1.27, 21.98], [-1.27, 4.09, 21.98], [-4.09, 4.09, 21.98], [2.69, 5.42, 23.46], [-0.01, 8.04, 23.35], [1.46, 7.11, 24.77], [3.99, 6.72, 24.86], [-1.35, 3.89, 24.65], [-3.79, 4.26, 25.23], [0.12, 5.67, 26.08], [-2.49, 2.77, 26.18], [-1.11, 4.19, 27.12], [-3.49, 3.66, 27.9], [1.8, 6.53, 27.21], [-1.06, 1.66, 27.42], [-2.26, 5.39, 28.48], [-0.91, 1.0, 52.51], [-0.91, 9.05, 52.73], [-3.6, 3.69, 52.51], [1.77, 6.37, 52.73], [-0.91, 9.05, 49.98], [-3.59, 3.68, 49.86], [1.78, 6.37, 49.98], [-0.91, 1.0, 49.86], [-3.59, 3.68, 47.15], [1.77, 6.37, 47.15], [-0.91, 1.0, 47.15], [-0.91, 9.05, 47.15], [1.77, 6.36, 44.44], [-0.91, 1.0, 44.44], [-0.91, 9.05, 44.44], [-3.59, 3.68, 44.44], [-0.91, 1.0, 41.73], [-0.91, 9.04, 41.73], [-3.59, 3.68, 41.73], [1.78, 6.36, 41.73], [-0.9, 9.04, 39.01], [-3.58, 3.68, 39.01], [1.78, 6.36, 39.01], [-0.9, 0.99, 39.01], [-3.58, 3.67, 36.3], [1.78, 6.35, 36.3], [-0.9, 0.99, 36.3], [-0.9, 9.04, 36.3], [1.77, 6.31, 33.54], [-0.91, 1.03, 33.67], [-0.97, 9.11, 33.48], [-3.61, 3.67, 33.56], [-0.81, 0.98, 31.17], [-0.9, 9.06, 30.77], [-0.8, 6.36, 31.15], [1.82, 6.31, 30.83], [1.77, 3.68, 52.51], [-3.6, 6.36, 52.73], [-0.91, 6.37, 52.51], [-0.91, 3.68, 52.73], [-3.59, 6.37, 49.98], [-0.91, 6.36, 49.86], [-0.91, 3.68, 49.98], [1.77, 3.68, 49.86], [-0.91, 6.37, 47.15], [-0.91, 3.68, 47.15], [1.77, 3.68, 47.15], [-3.59, 6.37, 47.15], [-0.91, 3.68, 44.44], [1.77, 3.68, 44.44], [-3.59, 6.36, 44.44], [-0.91, 6.36, 44.44], [1.78, 3.68, 41.73], [-3.59, 6.36, 41.73], [-0.91, 6.36, 41.73], [-0.91, 3.68, 41.73], [-3.58, 6.36, 39.01], [-0.9, 6.36, 39.01], [-0.9, 3.68, 39.01], [1.78, 3.68, 39.01], [-0.9, 6.35, 36.3], [-0.9, 3.67, 36.3], [1.78, 3.67, 36.3], [-3.58, 6.35, 36.3], [-0.91, 3.74, 33.47], [1.75, 3.67, 33.56], [-3.6, 6.37, 33.55], [-0.91, 6.4, 33.66], [1.73, 3.54, 30.39], [-3.55, 6.31, 30.84], [1.75, 8.95, 30.91], [-0.92, 3.69, 30.74]], "largest_force_eV_per_A": 0.082}, "notes_on_the_results": {"warnings": ["Na₃PaF₈'s bare levels, and so the dipole, are those of its partly filled plane, and may be far from a real surface's. So may the line-up, where the crystals hardly bond.", "Relaxation hadn't settled in the joined cell (0.08 eV/Å)."]}, "run_times": ["structure search with the learned potential PET-MAD and D3 (168 atoms): 344 s on 16 vCPUs (AMD EPYC).", "r²SCAN+rVV10 potentials and edges of a bulk crystal in our DFT code (12 atoms): 8 s on 16 vCPUs (Intel Xeon).", "HSE06 band edges of a bulk crystal in our DFT code (12 atoms): 41 s on 16 vCPUs (AMD EPYC).", "r²SCAN+rVV10 potentials and edges of a bulk crystal in our DFT code (4 atoms): 10 s on 16 vCPUs (AMD EPYC).", "HSE06 band edges of a bulk crystal in our DFT code (4 atoms): 18 s on 16 vCPUs (AMD EPYC).", "r²SCAN+rVV10 relaxation of a slab in our DFT code, 4 runs (96 to 168 atoms): 260 to 7,407 s each on 16 vCPUs (Intel Xeon).", "r²SCAN+rVV10 single point of a slab in our DFT code (168 atoms): 2,847 s on 60 vCPUs (Intel Xeon).", "r²SCAN+rVV10 single point of a slab in our DFT code (96 atoms): 433 s on 16 vCPUs (Intel Xeon).", "r²SCAN+rVV10 relaxation of a slab in our DFT code (72 atoms): 327 s on 16 vCPUs (Intel Xeon).", "r²SCAN+rVV10 single point of a slab in our DFT code (72 atoms): 214 s on 16 vCPUs (Intel Xeon)."]}